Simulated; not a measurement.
{"material": "I-42d CdSnP₂(100) on Pnnm FeAs₂(101)", "family": "junctions of semiconductors and insulators", "design": {"substrate": "FeAs2", "film": "CdSnP2", "fit": 1}, "method": "One abrupt interface between two stoichiometric slabs in vacuum, at 0 K, with the film strained to the substrate. Indices are on the axes of each space group's standard setting. Each crystal was relaxed beforehand in r²SCAN+rVV10 in VASP. The learned potential PET-MAD ranked its faces and endings, and with D3 chose the arrangement, and but for magnetic metals and some other magnets set the film's thinning and inner displacements and each slab's far face, which DFT holds as they are. r²SCAN+rVV10 in our DFT code (PAW, 480 eV, dipole correction) relaxed up to 6 Å on each side of the interface, and the same atoms of each slab alone, for up to three pairs of endings. The values are those of the pair with the highest work of separation less the cost of its two cuts, which is the potential's less what the bare slabs gain in DFT. Band edges are those of the unstrained bulk crystals in HSE06, plus any spin–orbit shift from r²SCAN in VASP, lined up by the atoms' potentials in each slab's middle, and followed to the interface along any field there.", "check_against_measurements": {"summary": "The valence offsets were compared with published measurements on 103 pairs, whatever face was measured, and the conduction offsets on 40, many of them derived from measured gaps. They were 0.91 and 0.93 eV off (root mean square). Half of the valence offsets were within 0.38 eV, but 19 missed by over 1 eV, and the worst by 3.9 eV. Sorted afterwards, those with a face that is said to be made neutral by a partly filled plane, or with a warning of a field, did no better than predicting no change, and those with a gap of over 6 eV were about 1.2 eV off. The work and the dipole are unchecked. About a fifth of the library was added after this comparison: most of its magnets, ordered alloys and semimetals, every crystal of over 24 atoms, and those with Pr, Nd or a noble gas.", "properties": {"valence offset": {"bar": "missed, with a mean error in a change of 0.92 eV, against a bar of 0.35 and 1.76 for predicting no change", "least_change_taken_as_resolved": "0.95 eV"}, "conduction offset": {"bar": "missed, with a mean error in a change of 0.70 eV, against a bar of 0.35 and 1.42 for predicting no change", "least_change_taken_as_resolved": "0.95 eV"}}}, "warnings": ["FeAs₂ is taken to have no magnetic order, and so has no spin here, whether or not r²SCAN would give it a moment.", "Nothing tests how far the two crystals would react in time, or whether this interface could be grown. Other faces, endings or oxygen contents can give very different values."], "caution": "Some of these results are doubtful; see the notes after them.", "substrate": {"formula": "FeAs2", "space_group": "Pnnm", "lattice_lengths_A": [5.241, 5.952, 2.864], "face": "(101)", "cells_in_the_ending": 1, "outer_planes_before_relaxing": "As₂, Fe₂ at 0.4 Å, As₂ at 0.9 Å, As₂ at 2.5 Å", "on_the_relaxed_bare_face": "each element's outermost atom lies at a depth of 0.0 Å for As and 0.5 Å for Fe", "hse06_gap_eV": 1.32, "r2scan_rvv10_gap_without_spin_orbit_coupling_eV": 0.52, "spin_orbit_coupling_included": true, "bare_ionisation_energy_eV": 5.39, "bare_electron_affinity_eV": 4.06}, "film": {"formula": "CdSnP2", "space_group": "I-42d", "lattice_lengths_A": [5.911, 5.911, 11.564], "face": "(100)", "cells_in_the_ending": 1, "outer_planes_before_relaxing": "P₂, Cd₂Sn₂ at 1.5 Å, P₄ at 3.0 Å (the cut goes through a plane of P₄, and leaves it partly filled, with P₂)", "on_the_relaxed_bare_face": "each element's outermost atom lies at a depth of 0.0 Å for P, 1.4 Å for Sn and 1.6 Å for Cd", "note": "The lattice lengths are the unstrained crystal's, and the bare levels the strained film's.", "hse06_gap_eV": 1.2, "r2scan_rvv10_gap_without_spin_orbit_coupling_eV": 0.82, "spin_orbit_coupling_included": true, "bare_ionisation_energy_eV": 5.48, "bare_electron_affinity_eV": 4.28}, "fit": "1 cell of CdSnP₂(100) on 2 of FeAs₂(101), with [010] along [10-1], in 71.1 Å² and 172 atoms; the film is strained by +2.9% and +1.0% in the plane and −2.5% along its normal", "values": {"valence_offset_eV": -0.04, "conduction_offset_eV": -0.17, "work_of_separation_J_per_m2": 1.55, "shortest_distance_across_A": 2.21, "interface_dipole_eV": 0.05, "alignment": "between types I and II, as the two valence edges are nearly level"}, "standard_errors": {}, "definitions": {"valence_offset_eV": "The film's valence edge less the substrate's.", "conduction_offset_eV": "The film's conduction edge less the substrate's.", "work_of_separation_J_per_m2": "The energy to part the interface into two relaxed slabs, with the film still strained.", "shortest_distance_across_A": "The shortest distance between an atom of the substrate and one of the film.", "interface_dipole_eV": "How far joining raises the film's levels against the substrate's, from where a common vacuum level puts them."}, "search": ["the learned potential PET-MAD, with D3's dispersion, relaxed 32 placings, and has a work of separation of 1.44 J/m² for this one", "FeAs₂ ends, before relaxing and in one cell of its face, in As₂, Fe₂ at 0.4 Å, As₂ at 0.9 Å, As₂ at 2.5 Å", "CdSnP₂ ends, before relaxing and in one cell of its face, in P₂, Cd₂Sn₂ at 1.5 Å, P₄ at 3.0 Å (the cut goes through a plane of P₄, and leaves it partly filled, with P₂)"], "other_endings": [], "bonding": "shortest distance across 2.21 Å (P–Fe, the film's atom first); contacts within 1.17 times their covalent radii and 0.7 Å of both atoms' shortest: P–Fe 2.8 per nm² at 2.21–2.37 Å, P–As 2.8 per nm² at 2.24–2.29 Å, Sn–Fe 1.4 per nm² at 2.62 Å, Cd–Fe 2.8 per nm² at 2.73–2.81 Å, Cd–As 2.8 per nm² at 2.92–2.94 Å", "structure": {"cell_A": [[0.0, 5.972, 0.0], [-11.904, 0.0, 0.0], [0.0, 0.0, 60.48]], "symbols": "As As Fe Fe As As As As Fe Fe As As As As Fe Fe As As As As Fe Fe As As As As Fe Fe As As As As Fe Fe As As As As Fe Fe As As As As Fe Fe As As As As Fe Fe As As As As Fe Fe As As As As Fe Fe As As As As Fe Fe As As As As Fe Fe As As As As Fe Fe As As As As Fe Fe As As As As Fe Fe As As As As Fe Fe As As As As Fe Fe As As P P Cd Cd Sn Sn P P P P Cd Cd Sn Sn P P P P Cd Cd Sn Sn P P P P Cd Cd Sn Sn P P P P Cd Cd Sn Sn P P P P Cd Cd Sn Sn P P P P Cd Cd Sn Sn P P P P Cd Cd Sn Sn P P", "substrate_atoms": 108, "positions_from_the_learned_potential_A": [[-3.84, 4.21, 7.87], [-5.08, 1.22, 7.88], [-5.89, 5.09, 8.3], [-3.03, 2.1, 8.3], [-2.14, 5.94, 8.45], [-0.83, 2.96, 8.45], [-3.79, 2.83, 10.32], [-5.13, 5.81, 10.32], [-5.96, 3.64, 10.75], [-2.96, 0.65, 10.75], [-2.15, 4.5, 11.16], [-0.83, 1.51, 11.16], [-3.79, 1.44, 12.79], [-5.13, 4.43, 12.79], [-5.95, 2.27, 13.24], [-2.98, 5.25, 13.24], [-2.16, 3.09, 13.69], [-0.82, 0.1, 13.69], [-3.79, 0.07, 15.31], [-5.13, 3.06, 15.31], [-5.95, 0.89, 15.75], [-2.98, 3.88, 15.75], [-2.16, 1.71, 16.2], [-0.82, 4.7, 16.2], [-3.79, 4.67, 17.82], [-5.13, 1.68, 17.82], [-5.95, 5.49, 18.27], [-2.98, 2.51, 18.27], [-2.16, 0.34, 18.72], [-0.82, 3.33, 18.72], [-3.79, 3.3, 20.33], [-5.13, 0.31, 20.33], [-5.95, 4.12, 20.78], [-2.98, 1.13, 20.78], [-2.16, 4.94, 21.23], [-0.82, 1.95, 21.23], [-3.79, 1.92, 22.84], [-5.13, 4.91, 22.84], [-5.95, 2.75, 23.29], [-2.98, 5.73, 23.29], [-2.16, 3.57, 23.74], [-0.82, 0.58, 23.74], [-3.79, 0.55, 25.36], [-5.12, 3.52, 25.35], [-5.94, 1.4, 25.8], [-2.97, 4.36, 25.79], [-2.16, 2.2, 26.26], [-0.81, 5.18, 26.24], [-3.77, 5.13, 27.89], [-5.09, 2.1, 27.98], [-5.93, 5.95, 28.14], [-2.95, 2.99, 28.37], [-2.14, 0.85, 28.68], [-0.85, 3.83, 28.71], [-9.8, 4.21, 7.87], [-11.04, 1.22, 7.88], [-11.84, 5.09, 8.3], [-8.99, 2.1, 8.3], [-8.09, 5.94, 8.45], [-6.79, 2.96, 8.45], [-9.75, 2.83, 10.32], [-11.09, 5.81, 10.32], [-0.01, 3.64, 10.75], [-8.92, 0.65, 10.75], [-8.1, 4.5, 11.16], [-6.78, 1.51, 11.16], [-9.75, 1.44, 12.79], [-11.09, 4.43, 12.79], [0.0, 2.27, 13.24], [-8.93, 5.25, 13.24], [-8.11, 3.09, 13.69], [-6.77, 0.1, 13.69], [-9.75, 0.07, 15.31], [-11.09, 3.06, 15.31], [0.0, 0.89, 15.75], [-8.93, 3.88, 15.75], [-8.11, 1.71, 16.2], [-6.77, 4.7, 16.2], [-9.75, 4.67, 17.82], [-11.09, 1.68, 17.82], [0.0, 5.49, 18.27], [-8.93, 2.51, 18.27], [-8.11, 0.34, 18.72], [-6.77, 3.33, 18.72], [-9.75, 3.3, 20.33], [-11.09, 0.31, 20.33], [0.0, 4.12, 20.78], [-8.93, 1.13, 20.78], [-8.11, 4.94, 21.23], [-6.77, 1.95, 21.23], [-9.75, 1.92, 22.84], [-11.09, 4.91, 22.84], [0.0, 2.75, 23.29], [-8.93, 5.73, 23.29], [-8.11, 3.57, 23.74], [-6.77, 0.58, 23.74], [-9.76, 0.55, 25.36], [-11.09, 3.52, 25.36], [-11.9, 1.38, 25.81], [-8.95, 4.36, 25.79], [-8.12, 2.23, 26.24], [-6.76, 5.17, 26.17], [-9.82, 5.08, 27.93], [-11.12, 2.1, 28.01], [-0.06, 5.94, 28.29], [-8.93, 2.97, 28.36], [-8.09, 0.73, 28.48], [-6.79, 3.78, 28.75], [-1.48, 1.71, 52.61], [-11.85, 0.17, 52.56], [-7.65, 3.25, 50.79], [-3.37, 1.14, 50.97], [-0.73, 3.83, 51.18], [-9.81, 1.29, 51.21], [-11.35, 2.4, 49.54], [-8.53, 5.44, 49.84], [-2.47, 5.08, 49.78], [-5.44, 2.25, 49.84], [-0.99, 0.74, 48.33], [-9.81, 3.88, 48.22], [-6.91, 0.72, 48.34], [-3.98, 3.74, 48.3], [-5.42, 5.26, 46.9], [-2.44, 2.32, 46.87], [-8.41, 2.23, 46.87], [-11.37, 5.26, 46.83], [-6.92, 3.76, 45.43], [-3.93, 0.79, 45.43], [-0.96, 3.77, 45.42], [-9.89, 0.78, 45.42], [-11.37, 2.27, 44.02], [-8.39, 5.31, 43.98], [-2.46, 5.21, 43.99], [-5.42, 2.27, 43.95], [-0.96, 0.77, 42.55], [-9.88, 3.77, 42.55], [-6.91, 0.78, 42.54], [-3.94, 3.76, 42.54], [-5.42, 5.26, 41.14], [-2.44, 2.32, 41.1], [-8.41, 2.23, 41.1], [-11.37, 5.26, 41.06], [-6.92, 3.76, 39.66], [-3.93, 0.79, 39.66], [-0.96, 3.77, 39.66], [-9.89, 0.78, 39.66], [-11.37, 2.27, 38.25], [-8.39, 5.31, 38.22], [-2.46, 5.21, 38.22], [-5.42, 2.27, 38.18], [-0.96, 0.77, 36.78], [-9.88, 3.77, 36.78], [-6.91, 0.78, 36.77], [-3.94, 3.76, 36.77], [-5.42, 5.26, 35.37], [-2.44, 2.32, 35.34], [-8.41, 2.23, 35.34], [-11.37, 5.26, 35.3], [-6.87, 3.72, 33.95], [-3.81, 0.67, 33.88], [-0.95, 3.75, 33.86], [-9.98, 0.85, 33.91], [-11.33, 2.4, 32.33], [-8.48, 5.25, 32.66], [-2.34, 5.18, 32.32], [-5.18, 2.35, 32.55], [-0.54, 0.51, 30.95], [-9.83, 4.2, 30.77], [-6.97, 0.95, 31.54], [-3.73, 3.62, 30.77], [-5.71, 5.18, 30.2], [-9.04, 1.69, 30.28]], "relaxed_positions_A": [[-3.84, 4.21, 7.87], [-5.08, 1.22, 7.88], [-5.89, 5.09, 8.3], [-3.03, 2.1, 8.3], [-2.14, 5.94, 8.45], [-0.83, 2.96, 8.45], [-3.79, 2.83, 10.32], [-5.13, 5.81, 10.32], [-5.96, 3.64, 10.75], [-2.96, 0.65, 10.75], [-2.15, 4.5, 11.16], [-0.83, 1.51, 11.16], [-3.79, 1.44, 12.79], [-5.13, 4.43, 12.79], [-5.95, 2.27, 13.24], [-2.98, 5.25, 13.24], [-2.16, 3.09, 13.69], [-0.82, 0.1, 13.69], [-3.79, 0.07, 15.31], [-5.13, 3.06, 15.31], [-5.95, 0.89, 15.75], [-2.98, 3.88, 15.75], [-2.16, 1.71, 16.2], [-0.82, 4.7, 16.2], [-3.79, 4.67, 17.82], [-5.13, 1.68, 17.82], [-5.95, 5.49, 18.27], [-2.98, 2.51, 18.27], [-2.16, 0.34, 18.72], [-0.82, 3.33, 18.72], [-3.79, 3.3, 20.33], [-5.13, 0.31, 20.33], [-5.95, 4.12, 20.78], [-2.98, 1.13, 20.78], [-2.16, 4.94, 21.23], [-0.82, 1.95, 21.23], [-3.79, 1.92, 22.84], [-5.13, 4.91, 22.84], [-5.95, 2.75, 23.29], [-2.98, 5.73, 23.29], [-2.16, 3.57, 23.74], [-0.82, 0.58, 23.74], [-3.81, 0.54, 25.36], [-5.13, 3.52, 25.36], [-5.94, 1.4, 25.8], [-2.97, 4.34, 25.81], [-2.15, 2.19, 26.23], [-0.82, 5.16, 26.21], [-3.81, 5.09, 27.88], [-5.12, 2.07, 28.02], [-5.94, 5.92, 28.14], [-2.94, 2.98, 28.38], [-2.15, 0.86, 28.6], [-0.85, 3.85, 28.68], [-9.8, 4.21, 7.87], [-11.04, 1.22, 7.88], [-11.84, 5.09, 8.3], [-8.99, 2.1, 8.3], [-8.09, 5.94, 8.45], [-6.79, 2.96, 8.45], [-9.75, 2.83, 10.32], [-11.09, 5.81, 10.32], [-0.01, 3.64, 10.75], [-8.92, 0.65, 10.75], [-8.1, 4.5, 11.16], [-6.78, 1.51, 11.16], [-9.75, 1.44, 12.79], [-11.09, 4.43, 12.79], [0.0, 2.27, 13.24], [-8.93, 5.25, 13.24], [-8.11, 3.09, 13.69], [-6.77, 0.1, 13.69], [-9.75, 0.07, 15.31], [-11.09, 3.06, 15.31], [0.0, 0.89, 15.75], [-8.93, 3.88, 15.75], [-8.11, 1.71, 16.2], [-6.77, 4.7, 16.2], [-9.75, 4.67, 17.82], [-11.09, 1.68, 17.82], [0.0, 5.49, 18.27], [-8.93, 2.51, 18.27], [-8.11, 0.34, 18.72], [-6.77, 3.33, 18.72], [-9.75, 3.3, 20.33], [-11.09, 0.31, 20.33], [0.0, 4.12, 20.78], [-8.93, 1.13, 20.78], [-8.11, 4.94, 21.23], [-6.77, 1.95, 21.23], [-9.75, 1.92, 22.84], [-11.09, 4.91, 22.84], [0.0, 2.75, 23.29], [-8.93, 5.73, 23.29], [-8.11, 3.57, 23.74], [-6.77, 0.58, 23.74], [-9.74, 0.54, 25.37], [-11.08, 3.51, 25.37], [-11.9, 1.38, 25.83], [-8.95, 4.34, 25.8], [-8.11, 2.21, 26.25], [-6.77, 5.16, 26.18], [-9.82, 5.07, 27.95], [-11.09, 2.08, 28.04], [-0.1, 5.94, 28.29], [-8.94, 2.96, 28.36], [-8.09, 0.71, 28.53], [-6.78, 3.77, 28.78], [-1.47, 1.71, 52.65], [-11.84, 0.17, 52.6], [-7.64, 3.25, 50.83], [-3.36, 1.13, 51.02], [-0.72, 3.83, 51.23], [-9.8, 1.29, 51.25], [-11.33, 2.4, 49.58], [-8.51, 5.44, 49.89], [-2.46, 5.08, 49.82], [-5.42, 2.25, 49.88], [-0.97, 0.74, 48.38], [-9.8, 3.88, 48.27], [-6.9, 0.72, 48.39], [-3.96, 3.74, 48.35], [-5.41, 5.26, 46.95], [-2.42, 2.32, 46.91], [-8.4, 2.22, 46.91], [-11.36, 5.26, 46.87], [-6.9, 3.76, 45.47], [-3.92, 0.78, 45.47], [-0.94, 3.77, 45.47], [-9.87, 0.77, 45.47], [-11.36, 2.27, 44.06], [-8.37, 5.3, 44.03], [-2.44, 5.21, 44.03], [-5.41, 2.27, 43.99], [-0.95, 0.77, 42.59], [-9.87, 3.77, 42.59], [-6.89, 0.78, 42.58], [-3.92, 3.76, 42.58], [-5.41, 5.26, 41.18], [-2.42, 2.32, 41.15], [-8.4, 2.22, 41.15], [-11.36, 5.26, 41.11], [-6.9, 3.76, 39.71], [-3.92, 0.78, 39.71], [-0.94, 3.77, 39.7], [-9.87, 0.77, 39.7], [-11.36, 2.27, 38.3], [-8.37, 5.3, 38.26], [-2.44, 5.21, 38.27], [-5.41, 2.27, 38.23], [-0.95, 0.77, 36.83], [-9.87, 3.77, 36.83], [-6.89, 0.78, 36.82], [-3.92, 3.76, 36.82], [-5.41, 5.26, 35.42], [-2.42, 2.32, 35.38], [-8.4, 2.22, 35.38], [-11.36, 5.26, 35.34], [-6.83, 3.7, 33.99], [-3.78, 0.65, 33.92], [-0.92, 3.74, 33.9], [-9.96, 0.84, 33.95], [-11.29, 2.39, 32.37], [-8.45, 5.25, 32.71], [-2.3, 5.18, 32.34], [-5.15, 2.36, 32.57], [-0.43, 0.46, 30.95], [-9.74, 4.22, 30.74], [-6.95, 0.95, 31.58], [-3.72, 3.64, 30.79], [-5.7, 5.19, 30.21], [-9.04, 1.65, 30.34]], "largest_force_eV_per_A": 0.044}, "notes_on_the_results": {"known_limit": "Our DFT code often warns that a k-mesh, which is shifted off Γ, lacks the crystal's symmetry. For 107 bulk crystals with that warning, the HSE06 gaps were within 0.1 eV of VASP's. Its effect on the slabs is untested. ", "warnings": ["Alone, the slab of FeAs₂ has states deep in its gap, as a face that isn't fully reconstructed does. Its bare levels, the dipole and the work may therefore be far from a real surface's, and so may the line-up where the crystals hardly bond.", "CdSnP₂'s bare levels, and so the dipole, are those of its partly filled plane, and may be far from a real surface's. So may the line-up, where the crystals hardly bond.", "The joined cell has next to no gap in r²SCAN, so the offsets depend on how the states there are filled."]}, "run_times": ["structure search with the learned potential PET-MAD and D3 (172 atoms): 434 s on 16 vCPUs (AMD EPYC).", "r²SCAN+rVV10 potentials and edges of a bulk crystal in our DFT code, 2 runs (6 to 8 atoms): 11 to 12 s each on 16 vCPUs (AMD EPYC).", "HSE06 band edges of a bulk crystal in our DFT code, 2 runs (6 to 8 atoms): 8 to 9 s each on 16 vCPUs (AMD EPYC).", "r²SCAN+rVV10 relaxation of a slab in our DFT code, 3 runs (64 to 172 atoms): 96 to 1,289 s each on 16 vCPUs (AMD EPYC, Intel Xeon).", "r²SCAN+rVV10 single point of a slab in our DFT code, 3 runs (64 to 172 atoms): 57 to 463 s each on 16 vCPUs (AMD EPYC, Intel Xeon)."]}